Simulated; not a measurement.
{"material": "Fd-3m Ge(111) on I-42d SiO₂(001)", "family": "junctions of semiconductors and insulators", "design": {"substrate": "SiO2 I-42d", "film": "Ge", "fit": 1}, "method": "One abrupt interface between two stoichiometric slabs in vacuum, at 0 K, with the film strained to the substrate. Indices are on the axes of each space group's standard setting. Each crystal was relaxed beforehand in r²SCAN+rVV10 in VASP. The learned potential PET-MAD ranked its faces and endings, and with D3 chose the arrangement, and but for magnetic metals and some other magnets set the film's thinning and inner displacements and each slab's far face, which DFT holds as they are. r²SCAN+rVV10 in our DFT code (PAW, 480 eV, dipole correction) relaxed up to 6 Å on each side of the interface, and the same atoms of each slab alone, for up to three pairs of endings. The values are those of the pair with the highest work of separation less the cost of its two cuts, which is the potential's less what the bare slabs gain in DFT. Band edges are those of the unstrained bulk crystals in HSE06, plus any spin–orbit shift from r²SCAN in VASP, lined up by the atoms' potentials in each slab's middle, and followed to the interface along any field there.", "check_against_measurements": {"summary": "The valence offsets were compared with published measurements on 103 pairs, whatever face was measured, and the conduction offsets on 40, many of them derived from measured gaps. They were 0.91 and 0.93 eV off (root mean square). Half of the valence offsets were within 0.38 eV, but 19 missed by over 1 eV, and the worst by 3.9 eV. Sorted afterwards, those with a face that is said to be made neutral by a partly filled plane, or with a warning of a field, did no better than predicting no change, and those with a gap of over 6 eV were about 1.2 eV off. The work and the dipole are unchecked. About a fifth of the library was added after this comparison: most of its magnets, ordered alloys and semimetals, every crystal of over 24 atoms, and those with Pr, Nd or a noble gas.", "properties": {"valence offset": {"bar": "missed, with a mean error in a change of 0.92 eV, against a bar of 0.35 and 1.76 for predicting no change", "least_change_taken_as_resolved": "0.95 eV"}, "conduction offset": {"bar": "missed, with a mean error in a change of 0.70 eV, against a bar of 0.35 and 1.42 for predicting no change", "least_change_taken_as_resolved": "0.95 eV"}}}, "known_limit": "Our DFT code often warns that a k-mesh, which is shifted off Γ, lacks the crystal's symmetry. For 107 bulk crystals with that warning, the HSE06 gaps were within 0.1 eV of VASP's. Its effect on the slabs is untested.", "warnings": ["Nothing tests how far the two crystals would react in time, or whether this interface could be grown. Other faces, endings or oxygen contents can give very different values."], "caution": "Some of these results are doubtful; see the notes after them.", "substrate": {"formula": "SiO2", "space_group": "I-42d", "lattice_lengths_A": [4.886, 4.886, 7.298], "face": "(001)", "cells_in_the_ending": 1, "outer_planes_before_relaxing": "O, Si at 0.9 Å, O₂ at 1.8 Å, Si at 2.7 Å (the cut goes through a plane of O₂, and leaves it partly filled, with O)", "on_the_relaxed_bare_face": "each element's outermost atom lies at a depth of 0.0 Å for O and 1.2 Å for Si", "hse06_gap_eV": 7.83, "r2scan_rvv10_gap_without_spin_orbit_coupling_eV": 6.53, "spin_orbit_coupling_included": false, "bare_ionisation_energy_eV": 11.33, "bare_electron_affinity_eV": 3.5}, "film": {"formula": "Ge", "space_group": "Fd-3m", "lattice_lengths_A": [5.658, 5.658, 5.658], "face": "(111)", "cells_in_the_ending": 1, "outer_planes_before_relaxing": "Ge, Ge at 0.8 Å", "note": "The lattice lengths are the unstrained crystal's, and the bare levels the strained film's.", "hse06_gap_eV": 0.67, "r2scan_rvv10_gap_without_spin_orbit_coupling_eV": 0.44, "spin_orbit_coupling_included": true, "bare_ionisation_energy_eV": 4.7, "bare_electron_affinity_eV": 4.03}, "fit": "5 cells of Ge(111) on 3 of SiO₂(001), with [1-21] along [110], in 71.6 Å² and 165 atoms; the film is strained by +3.6% and −0.3% in the plane and −0.7% along its normal", "values": {"valence_offset_eV": 4.16, "conduction_offset_eV": -3.0, "work_of_separation_J_per_m2": 1.33, "shortest_distance_across_A": 1.8, "interface_dipole_eV": -2.47, "alignment": "straddling (type I), with the lower conduction edge in Ge and the higher valence edge in Ge"}, "standard_errors": {}, "definitions": {"valence_offset_eV": "The film's valence edge less the substrate's.", "conduction_offset_eV": "The film's conduction edge less the substrate's.", "work_of_separation_J_per_m2": "The energy to part the interface into two relaxed slabs, with the film still strained.", "shortest_distance_across_A": "The shortest distance between an atom of the substrate and one of the film.", "interface_dipole_eV": "How far joining raises the film's levels against the substrate's, from where a common vacuum level puts them."}, "search": ["the learned potential PET-MAD, with D3's dispersion, relaxed 32 placings, and has a work of separation of 1.34 J/m² for this one", "SiO₂ ends, before relaxing and in one cell of its face, in O, Si at 0.9 Å, O₂ at 1.8 Å, Si at 2.7 Å (the cut goes through a plane of O₂, and leaves it partly filled, with O)", "Ge ends, before relaxing and in one cell of its face, in Ge, Ge at 0.8 Å", "the far face of Ge, away from the interface, is capped with hydrogen, which the count of atoms includes"], "other_endings": [], "bonding": "shortest distance across 1.80 Å (Ge–O, the film's atom first); contacts within 1.17 times their covalent radii and 0.7 Å of both atoms' shortest: Ge–O 4.2 per nm² at 1.80–1.87 Å, Ge–Si 4.2 per nm² at 2.35–2.66 Å", "structure": {"cell_A": [[4.886, 4.886, 0.0], [-9.771, 4.886, 0.0], [0.0, 0.0, 56.0]], "symbols": "O Si O O Si O O Si O O Si O O Si O O Si O O Si O O Si O O Si O O Si O O Si O O Si O O Si O O Si O O Si O O Si O O Si O O Si O O Si O O Si O O Si O O Si O O Si O O Si O O Si O O Si O O Si O O Si O O Si O O Si O Ge Ge Ge Ge Ge Ge Ge Ge Ge Ge Ge Ge Ge Ge H Ge Ge Ge Ge Ge Ge Ge Ge Ge Ge Ge Ge Ge Ge H Ge Ge Ge Ge Ge Ge Ge Ge Ge Ge Ge Ge Ge Ge H Ge Ge Ge Ge Ge Ge Ge Ge Ge Ge Ge Ge Ge Ge H Ge Ge Ge Ge Ge Ge Ge Ge Ge Ge Ge Ge Ge Ge H", "substrate_atoms": 90, "positions_from_the_learned_potential_A": [[-2.71, 8.05, 7.52], [-7.09, 4.27, 8.41], [-5.57, 4.53, 8.82], [-3.1, 5.3, 9.27], [-4.55, 5.08, 9.94], [-0.26, 6.45, 10.56], [-4.33, 8.88, 11.12], [-4.83, 7.49, 11.75], [-3.69, 6.84, 12.68], [-1.26, 7.82, 12.62], [-2.44, 7.33, 13.59], [-2.97, 8.55, 14.5], [-1.92, 6.11, 14.5], [-7.33, 4.89, 15.41], [-6.11, 4.36, 16.32], [-3.66, 5.41, 16.32], [-4.89, 4.89, 17.24], [-0.53, 6.11, 18.15], [-4.36, 8.55, 18.15], [-4.89, 7.33, 19.06], [-3.65, 6.78, 19.93], [-1.21, 7.86, 19.98], [-2.46, 7.36, 20.85], [-3.02, 8.62, 21.68], [-1.98, 6.19, 21.84], [-7.33, 4.83, 22.71], [-6.12, 4.13, 23.57], [-3.84, 5.38, 23.54], [-4.83, 4.5, 24.49], [-4.44, 7.77, 24.64], [2.18, 3.16, 7.52], [2.69, 4.27, 8.41], [4.2, 4.53, 8.82], [-7.98, 5.3, 9.27], [-9.44, 5.08, 9.94], [-5.14, 6.45, 10.56], [0.55, 4.0, 11.12], [0.06, 2.61, 11.75], [1.2, 1.95, 12.68], [-6.14, 7.82, 12.62], [-7.33, 7.33, 13.59], [1.92, 3.66, 14.5], [-6.8, 6.11, 14.5], [2.44, 4.89, 15.41], [3.66, 4.36, 16.32], [-8.55, 5.41, 16.32], [0.0, 0.0, 17.24], [-5.41, 6.11, 18.15], [0.53, 3.66, 18.15], [0.0, 2.44, 19.06], [1.21, 1.96, 20.03], [-6.09, 7.82, 20.02], [2.44, 2.47, 20.95], [1.95, 3.73, 21.85], [-6.84, 6.15, 21.92], [2.33, 5.03, 22.72], [3.45, 4.63, 23.81], [-8.58, 5.26, 23.66], [-4.85, 9.33, 24.46], [0.6, 3.87, 25.21], [-2.71, 3.16, 7.52], [-2.2, 4.27, 8.41], [-0.68, 4.53, 8.82], [1.79, 5.3, 9.27], [0.33, 5.08, 9.94], [-0.26, 1.56, 10.56], [-4.33, 4.0, 11.12], [-4.83, 2.61, 11.75], [-3.69, 1.95, 12.68], [-1.26, 2.93, 12.62], [-2.44, 2.44, 13.59], [-2.97, 3.66, 14.5], [-1.92, 1.22, 14.5], [-2.44, 4.89, 15.41], [-1.22, 4.36, 16.32], [1.22, 5.41, 16.32], [-0.0, 4.89, 17.24], [-0.53, 1.22, 18.15], [-4.36, 3.66, 18.15], [0.0, 7.33, 19.06], [-3.66, 1.9, 19.96], [-1.24, 2.99, 19.94], [-2.46, 2.48, 20.84], [-3.02, 3.73, 21.69], [-1.93, 1.3, 21.8], [-2.57, 4.93, 22.66], [-1.37, 4.42, 23.62], [0.99, 5.66, 23.42], [-0.15, 5.08, 24.43], [-3.86, 3.3, 25.07], [2.72, 5.48, 46.94], [-4.8, 9.69, 46.19], [-4.79, 9.69, 43.74], [-6.44, 8.04, 42.94], [-6.44, 8.04, 40.49], [2.66, 5.41, 39.7], [2.68, 5.43, 37.25], [-4.83, 9.65, 36.46], [-4.81, 9.66, 34.0], [-6.46, 8.02, 33.21], [-6.35, 8.02, 30.73], [2.64, 5.41, 29.95], [2.64, 5.47, 27.48], [-9.71, 4.89, 26.77], [2.72, 5.49, 48.48], [-5.1, 3.52, 46.94], [-2.84, 2.85, 46.19], [-2.83, 2.85, 43.74], [0.4, 6.09, 42.94], [0.4, 6.08, 40.49], [-5.16, 3.46, 39.7], [-5.14, 3.48, 37.25], [-2.88, 2.81, 36.46], [-2.86, 2.82, 34.0], [0.38, 6.06, 33.21], [0.36, 6.03, 30.78], [-5.23, 3.42, 30.12], [-5.28, 3.36, 27.71], [-3.11, 2.9, 26.74], [-5.1, 3.53, 48.48], [-1.19, 4.5, 46.94], [1.07, 3.83, 46.19], [1.07, 3.83, 43.74], [-0.57, 2.18, 42.94], [-0.58, 2.17, 40.49], [-1.25, 4.44, 39.7], [-1.23, 4.45, 37.25], [1.03, 3.78, 36.46], [1.05, 3.8, 34.0], [-0.6, 2.16, 33.21], [-0.56, 2.15, 30.75], [-1.35, 4.4, 30.05], [-1.33, 4.42, 27.62], [0.97, 3.72, 26.97], [-1.19, 4.51, 48.48], [-8.03, 6.46, 46.94], [-5.77, 5.78, 46.19], [-5.77, 5.78, 43.74], [-7.41, 4.13, 42.94], [-7.42, 4.13, 40.49], [-8.09, 6.39, 39.7], [-8.07, 6.41, 37.25], [-5.81, 5.74, 36.46], [-5.79, 5.76, 34.0], [-7.44, 4.11, 33.21], [-7.52, 4.05, 30.77], [-8.01, 6.36, 29.95], [-7.91, 6.34, 27.46], [-5.66, 5.51, 26.57], [-8.03, 6.46, 48.48], [-4.12, 7.43, 46.94], [-1.86, 6.76, 46.19], [-1.86, 6.76, 43.74], [-3.51, 5.11, 42.94], [-3.51, 5.1, 40.49], [-4.18, 7.37, 39.7], [-4.16, 7.38, 37.25], [-1.9, 6.72, 36.46], [-1.88, 6.73, 34.0], [-3.53, 5.09, 33.21], [-3.6, 5.17, 30.77], [-4.17, 7.35, 29.63], [-4.01, 7.35, 26.43], [-1.5, 6.48, 26.3], [-4.12, 7.44, 48.48]], "relaxed_positions_A": [[-2.71, 8.05, 7.52], [-7.09, 4.27, 8.41], [-5.57, 4.53, 8.82], [-3.1, 5.3, 9.27], [-4.55, 5.08, 9.94], [-0.26, 6.45, 10.56], [-4.33, 8.88, 11.12], [-4.83, 7.49, 11.75], [-3.69, 6.84, 12.68], [-1.26, 7.82, 12.62], [-2.44, 7.33, 13.59], [-2.97, 8.55, 14.5], [-1.92, 6.11, 14.5], [-7.33, 4.89, 15.41], [-6.11, 4.36, 16.32], [-3.66, 5.41, 16.32], [-4.89, 4.89, 17.24], [-0.53, 6.11, 18.15], [-4.36, 8.55, 18.15], [-4.89, 7.33, 19.06], [-3.65, 6.78, 19.93], [-1.21, 7.86, 19.98], [-2.46, 7.36, 20.85], [-3.02, 8.63, 21.67], [-1.99, 6.19, 21.84], [-7.33, 4.84, 22.71], [-6.13, 4.13, 23.57], [-3.85, 5.38, 23.54], [-4.83, 4.5, 24.5], [-4.4, 7.77, 24.61], [2.18, 3.16, 7.52], [2.69, 4.27, 8.41], [4.2, 4.53, 8.82], [-7.98, 5.3, 9.27], [-9.44, 5.08, 9.94], [-5.14, 6.45, 10.56], [0.55, 4.0, 11.12], [0.06, 2.61, 11.75], [1.2, 1.95, 12.68], [-6.14, 7.82, 12.62], [-7.33, 7.33, 13.59], [1.92, 3.66, 14.5], [-6.8, 6.11, 14.5], [2.44, 4.89, 15.41], [3.66, 4.36, 16.32], [-8.55, 5.41, 16.32], [0.0, 0.0, 17.24], [-5.41, 6.11, 18.15], [0.53, 3.66, 18.15], [0.0, 2.44, 19.06], [1.21, 1.96, 20.03], [-6.09, 7.82, 20.02], [2.44, 2.47, 20.95], [1.95, 3.73, 21.85], [-6.83, 6.15, 21.92], [2.33, 5.03, 22.73], [3.46, 4.62, 23.81], [-8.58, 5.28, 23.65], [-4.84, 9.33, 24.45], [0.59, 3.85, 25.21], [-2.71, 3.16, 7.52], [-2.2, 4.27, 8.41], [-0.68, 4.53, 8.82], [1.79, 5.3, 9.27], [0.33, 5.08, 9.94], [-0.26, 1.56, 10.56], [-4.33, 4.0, 11.12], [-4.83, 2.61, 11.75], [-3.69, 1.95, 12.68], [-1.26, 2.93, 12.62], [-2.44, 2.44, 13.59], [-2.97, 3.66, 14.5], [-1.92, 1.22, 14.5], [-2.44, 4.89, 15.41], [-1.22, 4.36, 16.32], [1.22, 5.41, 16.32], [0.0, 4.89, 17.24], [-0.53, 1.22, 18.15], [-4.36, 3.66, 18.15], [0.0, 7.33, 19.06], [-3.66, 1.89, 19.95], [-1.24, 3.0, 19.93], [-2.46, 2.48, 20.85], [-3.03, 3.73, 21.69], [-1.92, 1.3, 21.8], [-2.57, 4.93, 22.66], [-1.37, 4.42, 23.61], [0.99, 5.65, 23.43], [-0.15, 5.07, 24.44], [-3.84, 3.31, 25.06], [2.69, 5.49, 46.93], [-4.82, 9.7, 46.18], [-4.81, 9.7, 43.73], [-6.46, 8.05, 42.94], [-6.47, 8.05, 40.49], [2.64, 5.42, 39.7], [2.65, 5.44, 37.24], [-4.86, 9.66, 36.45], [-4.84, 9.68, 34.0], [-6.48, 8.03, 33.21], [-6.38, 8.03, 30.71], [2.61, 5.42, 29.94], [2.64, 5.47, 27.47], [-9.71, 4.87, 26.76], [2.7, 5.5, 48.47], [-5.13, 3.54, 46.93], [-2.87, 2.86, 46.18], [-2.86, 2.86, 43.73], [0.38, 6.1, 42.94], [0.37, 6.09, 40.49], [-5.18, 3.47, 39.7], [-5.16, 3.49, 37.24], [-2.9, 2.82, 36.45], [-2.88, 2.84, 34.0], [0.36, 6.08, 33.21], [0.35, 6.04, 30.77], [-5.26, 3.41, 30.1], [-5.27, 3.35, 27.69], [-3.1, 2.91, 26.74], [-5.12, 3.54, 48.47], [-1.22, 4.51, 46.93], [1.04, 3.84, 46.18], [1.05, 3.84, 43.73], [-0.6, 2.19, 42.94], [-0.6, 2.18, 40.49], [-1.27, 4.45, 39.7], [-1.26, 4.46, 37.24], [1.01, 3.8, 36.45], [1.02, 3.81, 34.0], [-0.62, 2.17, 33.21], [-0.58, 2.15, 30.74], [-1.37, 4.4, 30.05], [-1.32, 4.41, 27.63], [0.97, 3.71, 26.96], [-1.21, 4.52, 48.47], [-8.06, 6.47, 46.93], [-5.8, 5.8, 46.18], [-5.79, 5.79, 43.73], [-7.44, 4.15, 42.94], [-7.44, 4.14, 40.49], [-8.11, 6.4, 39.7], [-8.1, 6.42, 37.24], [-5.83, 5.75, 36.45], [-5.82, 5.77, 34.0], [-7.46, 4.12, 33.21], [-7.54, 4.06, 30.76], [-8.04, 6.38, 29.94], [-7.91, 6.34, 27.45], [-5.66, 5.52, 26.56], [-8.05, 6.47, 48.47], [-4.15, 7.44, 46.93], [-1.89, 6.77, 46.18], [-1.88, 6.77, 43.73], [-3.53, 5.12, 42.94], [-3.54, 5.12, 40.49], [-4.2, 7.38, 39.7], [-4.19, 7.4, 37.24], [-1.92, 6.73, 36.45], [-1.91, 6.74, 34.0], [-3.55, 5.1, 33.21], [-3.62, 5.14, 30.76], [-4.2, 7.33, 29.66], [-3.98, 7.34, 26.38], [-1.47, 6.47, 26.28], [-4.14, 7.45, 48.47]], "largest_force_eV_per_A": 0.062}, "notes_on_the_results": {"warnings": ["Alone, the slab of SiO₂ has states deep in its gap, as a face that isn't fully reconstructed does. Its bare levels, the dipole and the work may therefore be far from a real surface's, and so may the line-up where the crystals hardly bond.", "Alone, the slab of Ge has states deep in its gap, as a face that isn't fully reconstructed does. Its bare levels, the dipole and the work may therefore be far from a real surface's, and so may the line-up where the crystals hardly bond.", "The joined cell has next to no gap in r²SCAN, so the offsets depend on how the states there are filled.", "Alone, the slab of SiO₂ has rearranged, moving an atom of O by 1.7 Å. Its bare levels are that slab's, and the work is measured against it."]}, "run_times": ["structure search with the learned potential PET-MAD and D3 (165 atoms): 467 s on 16 vCPUs (AMD EPYC).", "r²SCAN+rVV10 potentials and edges of a bulk crystal in our DFT code, 2 runs (2 to 6 atoms): 3 to 6 s each on 16 vCPUs (AMD EPYC).", "HSE06 band edges of a bulk crystal in our DFT code, 2 runs (2 to 6 atoms): 4 to 8 s each on 16 vCPUs (AMD EPYC).", "r²SCAN+rVV10 relaxation of a slab in our DFT code, 3 runs (75 to 165 atoms): 117 to 413 s each on 16 vCPUs (AMD EPYC, Intel Xeon).", "r²SCAN+rVV10 single point of a slab in our DFT code, 3 runs (75 to 165 atoms): 38 to 299 s each on 16 vCPUs (AMD EPYC, Intel Xeon)."]}